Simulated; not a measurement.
{"material": "amorphous Si₆₄Ta₃₆ oxide", "family": "silicate, aluminate and oxynitride glasses", "design": {"Al": 0, "Mg": 0, "Sr": 0, "La": 0, "Y": 0, "Sc": 0, "Ta": 36, "Ti": 0, "nitrogen": 0}, "nominal_atomic_percent": {"Si": 20.13, "Ta": 11.32, "O": 68.55}, "method": "One small cell of this glass, which a learned potential quenched from the melt. r²SCAN in the DFT code relaxed the atoms without spin, in a cell whose volume the potential had set, and HSE06 was run on the result. A gap lies between a cell's highest filled and lowest empty levels at Γ, so tail and defect states count. The formation energy is from the elements' crystals and O₂ and N₂ molecules, with no correction. The quench is many orders of magnitude faster than any real melt's, and the glass has no hydrogen or pores, so a deposited film may be denser or lighter. This composition may crystallise or unmix when it is really melted.", "check_against_measurements": "None of these values has been checked against measurements.", "atoms_in_the_cell": {"O": 52, "Si": 16, "Ta": 8}, "shows_crystalline_order": false, "formation_energy_ev_per_atom": -2.938, "r2scan_gap_ev": 4.277, "hse06_gap_ev": 5.441, "relaxation": {"converged": true, "steps": 9, "energy_change_ev": -0.19, "largest_force_left_ev_per_angstrom": 0.032}, "structure_from_the_learned_potential": {"cubic_cell_side_angstrom": 10.622, "positions_angstrom": {"O": [[8.116, 8.039, 4.193], [8.3, 3.861, 1.014], [2.113, 1.372, 8.733], [1.341, 6.134, 0.501], [4.141, 6.934, 5.893], [0.545, 10.479, 0.875], [1.821, 5.328, 6.615], [10.067, 0.608, 3.311], [6.272, 6.177, 3.8], [6.982, 0.06, 7.601], [5.85, 3.316, 0.146], [2.108, 8.619, 1.74], [6.656, 0.732, 0.476], [8.952, 1.181, 0.834], [7.84, 3.102, 3.49], [2.629, 9.595, 4.796], [9.406, 6.866, 0.182], [4.178, 4.708, 4.845], [8.308, 2.412, 6.051], [7.364, 7.298, 1.711], [8.171, 9.2, 10.561], [4.347, 0.308, 3.441], [5.057, 9.943, 5.915], [2.036, 1.503, 2.499], [0.199, 6.127, 8.715], [5.289, 5.904, 8.08], [8.037, 9.859, 2.386], [5.871, 2.615, 5.122], [4.432, 0.256, 8.287], [0.805, 8.363, 10.001], [5.542, 8.532, 8.14], [4.4, 2.647, 2.288], [2.755, 5.476, 8.811], [10.294, 3.298, 2.533], [2.301, 6.766, 3.973], [7.426, 0.612, 4.42], [6.993, 7.018, 9.745], [3.933, 6.068, 2.081], [7.893, 2.311, 8.839], [4.621, 8.396, 3.724], [10.197, 1.231, 8.329], [2.846, 9.894, 10.169], [0.743, 3.59, 8.361], [4.386, 7.159, 10.151], [4.169, 3.538, 6.963], [3.291, 2.279, 4.696], [0.529, 2.366, 0.043], [3.415, 4.072, 0.315], [10.57, 8.723, 3.952], [3.965, 1.53, 10.567], [8.746, 5.549, 3.091], [9.238, 10.368, 6.05]], "Si": [[3.491, 1.659, 3.202], [0.237, 6.871, 10.153], [7.97, 7.599, 0.259], [5.502, 10.0, 7.48], [4.414, 3.184, 5.392], [8.828, 4.007, 2.562], [7.676, 6.801, 3.235], [4.261, 9.748, 4.542], [4.406, 2.861, 0.687], [1.579, 9.382, 0.376], [1.279, 5.078, 8.128], [7.367, 2.181, 4.71], [3.355, 0.611, 9.414], [5.576, 7.192, 9.014], [7.959, 10.468, 0.933], [0.729, 2.128, 9.085]], "Ta": [[3.776, 5.439, 6.976], [1.71, 8.441, 3.602], [7.517, 2.433, 10.619], [4.405, 6.49, 3.955], [3.21, 5.914, 0.361], [8.597, 1.038, 7.31], [0.24, 1.547, 1.849], [8.867, 9.883, 4.144]]}}, "structure_relaxed_by_dft": {"cubic_cell_side_angstrom": 10.622, "positions_angstrom": {"O": [[8.121, 8.035, 4.181], [8.273, 3.852, 1.026], [2.139, 1.418, 8.687], [1.334, 6.114, 0.473], [4.078, 6.95, 5.884], [0.62, 10.48, 0.917], [1.852, 5.321, 6.637], [10.052, 0.586, 3.288], [6.241, 6.231, 3.772], [7.002, 0.03, 7.594], [5.806, 3.24, 0.093], [2.177, 8.589, 1.664], [6.679, 0.707, 0.429], [8.968, 1.176, 0.858], [7.846, 3.118, 3.532], [2.603, 9.64, 4.735], [9.393, 6.817, 0.162], [4.253, 4.738, 4.918], [8.325, 2.365, 6.08], [7.367, 7.306, 1.694], [8.222, 9.199, 10.564], [4.376, 0.339, 3.472], [5.018, 9.963, 5.949], [2.027, 1.518, 2.571], [0.201, 6.141, 8.69], [5.261, 5.949, 8.074], [8.008, 9.842, 2.378], [5.889, 2.59, 5.165], [4.488, 0.368, 8.304], [0.754, 8.37, 10.002], [5.467, 8.576, 8.205], [4.395, 2.647, 2.303], [2.762, 5.483, 8.843], [10.264, 3.282, 2.524], [2.298, 6.842, 3.952], [7.441, 0.598, 4.406], [6.999, 7.046, 9.723], [3.884, 6.035, 2.112], [7.939, 2.297, 8.866], [4.634, 8.405, 3.756], [10.226, 1.218, 8.314], [2.82, 9.855, 10.038], [0.745, 3.607, 8.369], [4.396, 7.113, 10.208], [4.177, 3.53, 7.003], [3.307, 2.321, 4.72], [0.572, 2.336, 0.031], [3.378, 4.03, 0.323], [10.565, 8.714, 3.85], [3.866, 1.465, 0.032], [8.727, 5.55, 3.089], [9.25, 10.364, 6.022]], "Si": [[3.487, 1.675, 3.241], [0.226, 6.863, 10.134], [7.986, 7.606, 0.244], [5.503, 10.028, 7.506], [4.445, 3.192, 5.444], [8.812, 4.007, 2.566], [7.67, 6.809, 3.216], [4.239, 9.765, 4.556], [4.381, 2.814, 0.694], [1.59, 9.371, 0.337], [1.297, 5.089, 8.138], [7.381, 2.16, 4.73], [3.338, 0.62, 9.394], [5.551, 7.205, 9.043], [7.97, 10.467, 0.931], [0.741, 2.139, 9.062]], "Ta": [[3.778, 5.435, 6.973], [1.709, 8.493, 3.522], [7.515, 2.421, 10.619], [4.377, 6.514, 3.977], [3.204, 5.872, 0.378], [8.633, 0.99, 7.3], [0.248, 1.556, 1.832], [8.877, 9.878, 4.095]]}}, "run_times": ["a learned potential's quench at 7 K/ps in LAMMPS, 4 melts to a run, 4 runs (397 to 404 atoms): 2,920 to 4,654 s each on 4 vCPUs (AMD EPYC, Intel Xeon).", "a learned potential's quench of 6 small cells in LAMMPS (83 atoms): 178 s on 4 vCPUs (AMD EPYC).", "r²SCAN relaxation, 6 runs (76 to 83 atoms): 36 to 100 s each on 16 vCPUs (AMD EPYC, Intel Xeon).", "r²SCAN single point, 6 runs (76 to 83 atoms): 5 to 16 s each on 16 vCPUs (AMD EPYC, Intel Xeon).", "HSE06 single point, 6 runs (76 to 83 atoms): 12 to 35 s each on 16 vCPUs (AMD EPYC, Intel Xeon)."]}